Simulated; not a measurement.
{"material": "I4/mcm TlInSe₂(211) on P4₂/mnm GeO₂(110)", "family": "junctions of semiconductors and insulators", "design": {"substrate": "GeO2", "film": "TlInSe2", "fit": 1}, "method": "One abrupt interface between two stoichiometric slabs in vacuum, at 0 K, with the film strained to the substrate. Indices are on the axes of each space group's standard setting. Each crystal was relaxed beforehand in r²SCAN+rVV10 in VASP. The learned potential PET-MAD ranked its faces and endings, and with D3 chose the arrangement, and but for magnetic metals and some other magnets set the film's thinning and inner displacements and each slab's far face, which DFT holds as they are. r²SCAN+rVV10 in our DFT code (PAW, 480 eV, dipole correction) relaxed up to 6 Å on each side of the interface, and the same atoms of each slab alone, for up to three pairs of endings. The values are those of the pair with the highest work of separation less the cost of its two cuts, which is the potential's less what the bare slabs gain in DFT. Band edges are those of the unstrained bulk crystals in HSE06, plus any spin–orbit shift, lined up by the atoms' potentials in each slab's middle, and followed to the interface along any field there. The spin–orbit shifts of TlInSe₂ are HSE06's own, on that build. They're how far the whole zone's edges move, against the mean potential, when the coupling is turned on. The spin–orbit shifts of GeO₂ are from r²SCAN in VASP.", "check_against_measurements": {"summary": "The valence offsets were compared with published measurements on 103 pairs, whatever face was measured, and the conduction offsets on 40, many of them derived from measured gaps. They were 0.91 and 0.93 eV off (root mean square). Half of the valence offsets were within 0.38 eV, but 19 missed by over 1 eV, and the worst by 3.9 eV. Sorted afterwards, those with a face that is said to be made neutral by a partly filled plane, or with a warning of a field, did no better than predicting no change, and those with a gap of over 6 eV were about 1.2 eV off. The work and the dipole are unchecked. About a fifth of the library was added after this comparison: most of its magnets, ordered alloys and semimetals, every crystal of over 24 atoms, and those with Pr, Nd or a noble gas.", "properties": {"valence offset": {"bar": "missed, with a mean error in a change of 0.92 eV, against a bar of 0.35 and 1.76 for predicting no change", "least_change_taken_as_resolved": "0.95 eV"}, "conduction offset": {"bar": "missed, with a mean error in a change of 0.70 eV, against a bar of 0.35 and 1.42 for predicting no change", "least_change_taken_as_resolved": "0.95 eV"}}}, "warnings": ["Nothing tests how far the two crystals would react in time, or whether this interface could be grown. Other faces, endings or oxygen contents can give very different values."], "caution": "Some of these results are doubtful; see the notes after them.", "substrate": {"formula": "GeO2", "space_group": "P4_2/mnm", "lattice_lengths_A": [4.4, 4.4, 2.875], "face": "(110)", "cells_in_the_ending": 1, "outer_planes_before_relaxing": "O, Ge₂O₂ at 1.2 Å, O at 2.4 Å", "on_the_relaxed_bare_face": "each element's outermost atom lies at a depth of 0.0 Å for O and 1.1 Å for Ge", "hse06_gap_eV": 3.75, "r2scan_rvv10_gap_without_spin_orbit_coupling_eV": 2.51, "spin_orbit_coupling_included": true, "bare_ionisation_energy_eV": 9.41, "bare_electron_affinity_eV": 5.66}, "film": {"formula": "TlInSe2", "space_group": "I4/mcm", "lattice_lengths_A": [8.07, 8.07, 6.866], "face": "(211)", "cells_in_the_ending": 1, "outer_planes_before_relaxing": "TlInSe, Se₂ at 0.8 Å, TlInSe at 1.5 Å", "on_the_relaxed_bare_face": "each element's outermost atom lies at a depth of 0.0 Å for Tl, 0.1 Å for Se and 0.8 Å for In", "note": "The lattice lengths are the unstrained crystal's, and the bare levels the strained film's.", "hse06_gap_eV": 0.9, "r2scan_rvv10_gap_without_spin_orbit_coupling_eV": 0.93, "spin_orbit_coupling_included": true, "bare_ionisation_energy_eV": 5.23, "bare_electron_affinity_eV": 4.33}, "fit": "1 cell of TlInSe₂(211) on 4 of GeO₂(110), with [1-1-1] along [1-11], in 71.6 Å² and 200 atoms; the film is strained by +4.7% and −2.4% in the plane and −0.3% along its normal", "values": {"valence_offset_eV": 3.28, "conduction_offset_eV": 0.43, "work_of_separation_J_per_m2": 0.72, "shortest_distance_across_A": 2.22, "interface_dipole_eV": -0.9, "alignment": "staggered (type II), with the lower conduction edge in GeO₂ and the higher valence edge in TlInSe₂"}, "standard_errors": {}, "definitions": {"valence_offset_eV": "The film's valence edge less the substrate's.", "conduction_offset_eV": "The film's conduction edge less the substrate's.", "work_of_separation_J_per_m2": "The energy to part the interface into two relaxed slabs, with the film still strained.", "shortest_distance_across_A": "The shortest distance between an atom of the substrate and one of the film.", "interface_dipole_eV": "How far joining raises the film's levels against the substrate's, from where a common vacuum level puts them."}, "search": ["the learned potential PET-MAD, with D3's dispersion, relaxed 32 placings, and has a work of separation of 0.65 J/m² for this one", "GeO₂ ends, before relaxing and in one cell of its face, in O, Ge₂O₂ at 1.2 Å, O at 2.4 Å", "TlInSe₂ ends, before relaxing and in one cell of its face, in TlInSe, Se₂ at 0.8 Å, TlInSe at 1.5 Å"], "other_endings": [], "bonding": "shortest distance across 2.22 Å (In–O, the film's atom first); contacts within 1.17 times their covalent radii and 0.7 Å of both atoms' shortest: In–O 1.4 per nm² at 2.22 Å, Se–Ge 1.4 per nm² at 2.45 Å", "structure": {"cell_A": [[2.875, 6.222, 0.0], [-8.626, 6.222, 0.0], [0.0, 0.0, 53.76]], "symbols": "O Ge Ge O O O O Ge Ge O O O O Ge Ge O O O O Ge Ge O O O O Ge Ge O O O O Ge Ge O O O O Ge Ge O O O O Ge Ge O O O O Ge Ge O O O O Ge Ge O O O O Ge Ge O O O O Ge Ge O O O O Ge Ge O O O O Ge Ge O O O O Ge Ge O O O O Ge Ge O O O O Ge Ge O O O O Ge Ge O O O O Ge Ge O O O O Ge Ge O O O O Ge Ge O O O O Ge Ge O O O O Ge Ge O O O O Ge Ge O O O Tl In Se Se Se Se Tl In Tl In Se Se Se Se Tl In Tl In Se Se Se Se Tl In Tl In Se Se Se Se Tl In Tl In Se Se Se Se Tl In Tl In Se Se Se Se Tl In Tl In Se Se Se Se Tl In", "substrate_atoms": 144, "positions_from_the_learned_potential_A": [[-5.75, 6.22, 6.63], [-5.75, 9.33, 8.02], [-4.32, 6.22, 7.71], [-4.31, 8.18, 7.73], [-4.31, 10.48, 7.72], [-5.75, 6.22, 9.07], [-5.75, 9.33, 9.81], [-5.75, 6.22, 10.94], [-4.31, 9.33, 11.05], [-4.31, 11.22, 11.0], [-4.31, 7.44, 11.0], [-5.75, 9.33, 12.21], [-5.75, 6.22, 12.9], [-5.75, 9.33, 14.11], [-4.31, 6.22, 14.11], [-4.31, 8.12, 14.11], [-4.31, 10.54, 14.11], [-5.75, 6.22, 15.32], [-5.75, 9.33, 16.01], [-5.75, 6.22, 17.22], [-4.31, 9.33, 17.22], [-4.31, 11.23, 17.22], [-4.31, 7.43, 17.22], [-5.75, 9.33, 18.43], [-5.75, 6.22, 19.12], [-5.75, 9.33, 20.35], [-4.28, 6.22, 20.33], [-4.32, 8.12, 20.34], [-4.32, 10.55, 20.35], [-5.78, 6.25, 21.51], [-5.75, 9.32, 22.27], [-5.76, 6.2, 23.29], [-4.32, 9.31, 23.57], [-4.32, 11.28, 23.59], [-4.38, 7.36, 23.66], [-5.77, 9.38, 24.7], [-2.88, 6.22, 6.63], [-2.88, 9.33, 8.02], [-1.44, 6.22, 7.71], [-1.44, 8.18, 7.73], [-4.31, 4.26, 7.72], [-2.87, 6.22, 9.07], [-2.88, 9.33, 9.81], [-2.88, 6.22, 10.94], [-1.44, 9.33, 11.05], [-4.31, 5.0, 11.0], [-1.44, 7.44, 11.0], [-2.88, 9.33, 12.21], [-2.88, 6.22, 12.9], [-2.88, 9.33, 14.11], [-1.44, 6.22, 14.11], [-1.44, 8.12, 14.11], [-4.31, 4.32, 14.11], [-2.88, 6.22, 15.32], [-2.88, 9.33, 16.01], [-2.88, 6.22, 17.22], [-1.44, 9.33, 17.22], [-4.31, 5.01, 17.22], [-1.44, 7.43, 17.22], [-2.88, 9.33, 18.43], [-2.88, 6.22, 19.12], [-2.88, 9.33, 20.35], [-1.47, 6.23, 20.33], [-1.44, 8.12, 20.34], [-4.32, 4.33, 20.35], [-2.88, 6.23, 21.6], [-2.9, 9.31, 22.26], [-2.87, 6.16, 23.69], [-1.45, 9.32, 23.51], [-4.38, 5.02, 23.51], [-1.39, 7.38, 23.57], [-2.86, 9.27, 24.68], [-0.0, 0.0, 6.63], [-0.0, 3.11, 8.02], [-7.19, 6.22, 7.71], [-7.19, 8.18, 7.73], [1.44, 4.26, 7.72], [-5.75, 12.44, 9.07], [-0.0, 3.11, 9.81], [-5.75, 12.44, 10.94], [-7.19, 9.33, 11.05], [1.44, 5.0, 11.0], [-7.19, 7.44, 11.0], [-0.0, 3.11, 12.21], [0.0, 0.0, 12.9], [-0.0, 3.11, 14.11], [-7.19, 6.22, 14.11], [-7.19, 8.12, 14.11], [1.44, 4.32, 14.11], [0.0, 0.0, 15.32], [-0.0, 3.11, 16.01], [0.0, 0.0, 17.22], [1.44, 3.11, 17.22], [1.44, 5.01, 17.22], [-7.19, 7.43, 17.22], [-0.0, 3.11, 18.43], [0.0, 0.0, 19.12], [0.0, 3.11, 20.34], [-7.18, 6.22, 20.25], [-7.19, 8.12, 20.34], [1.44, 4.33, 20.35], [-8.61, 6.22, 21.51], [0.03, 3.08, 22.28], [-8.62, 6.23, 23.3], [-7.18, 9.35, 23.56], [1.44, 5.08, 23.56], [-7.21, 7.39, 23.66], [-0.04, 3.19, 24.72], [-0.0, 6.22, 6.63], [-2.88, 3.11, 8.02], [1.44, 6.22, 7.71], [-1.44, 1.96, 7.73], [-1.44, 4.26, 7.72], [0.0, 6.22, 9.07], [-2.88, 3.11, 9.81], [-0.0, 6.22, 10.94], [-1.44, 3.11, 11.05], [-1.44, 5.0, 11.0], [-1.44, 1.22, 11.0], [-2.88, 3.11, 12.21], [-0.0, 6.22, 12.9], [-2.88, 3.11, 14.11], [1.44, 6.22, 14.11], [-1.44, 1.9, 14.11], [-1.44, 4.32, 14.11], [-0.0, 6.22, 15.32], [-2.88, 3.11, 16.01], [-0.0, 6.22, 17.22], [-1.44, 3.11, 17.22], [-1.44, 5.01, 17.22], [-1.44, 1.21, 17.22], [-2.88, 3.11, 18.43], [-0.0, 6.22, 19.12], [-2.88, 3.12, 20.33], [1.44, 6.23, 20.25], [-1.43, 1.9, 20.34], [-1.43, 4.33, 20.35], [0.02, 6.24, 21.49], [-2.88, 3.09, 22.22], [0.01, 6.26, 23.26], [-1.46, 3.12, 23.49], [-1.36, 5.03, 23.47], [-1.41, 1.19, 23.51], [-2.88, 3.13, 24.63], [-4.06, 8.02, 47.13], [0.43, 4.33, 46.32], [-1.23, 2.46, 46.93], [-5.21, 4.39, 46.53], [-5.77, 10.61, 46.69], [-1.24, 6.29, 45.87], [-7.13, 6.83, 45.79], [-2.77, 4.17, 45.72], [1.49, 7.13, 44.1], [-2.8, 9.9, 44.04], [-4.26, 7.74, 43.81], [0.47, 3.54, 43.37], [-3.23, 3.47, 43.2], [-7.16, 5.41, 42.75], [-1.43, 6.36, 42.51], [-5.73, 9.47, 42.49], [-4.35, 5.85, 40.92], [-0.06, 2.74, 40.94], [1.36, 6.8, 40.68], [-2.52, 8.72, 40.21], [-6.25, 8.73, 40.04], [-1.51, 4.44, 39.57], [-7.29, 5.38, 39.32], [-2.96, 2.27, 39.31], [1.29, 4.87, 37.74], [-3.04, 7.99, 37.76], [-4.5, 5.82, 37.49], [0.24, 1.53, 37.02], [-0.61, 7.76, 36.85], [-4.5, 9.68, 36.38], [-1.65, 4.41, 36.14], [-5.95, 7.52, 36.12], [-4.57, 3.9, 34.55], [-0.28, 0.79, 34.57], [1.15, 4.85, 34.31], [-2.74, 6.77, 33.84], [-6.47, 6.78, 33.67], [-1.73, 2.49, 33.2], [-4.63, 9.65, 32.95], [-0.3, 6.54, 32.94], [0.97, 2.98, 31.29], [-3.26, 6.08, 31.37], [-4.69, 3.91, 31.14], [-5.78, 12.06, 30.66], [-0.82, 5.76, 30.51], [-4.75, 7.78, 30.1], [-2.19, 2.2, 29.61], [-6.2, 5.61, 29.83], [-1.54, 8.9, 26.91], [-6.24, 11.34, 28.17], [0.76, 3.03, 28.07], [-2.76, 5.89, 26.18], [-6.66, 4.94, 27.38], [1.1, 6.68, 26.61], [-5.22, 7.94, 26.87], [-0.47, 4.6, 26.38]], "relaxed_positions_A": [[-5.75, 6.22, 6.63], [-5.75, 9.33, 8.02], [-4.32, 6.22, 7.71], [-4.31, 8.18, 7.73], [-4.31, 10.48, 7.72], [-5.75, 6.22, 9.07], [-5.75, 9.33, 9.81], [-5.75, 6.22, 10.94], [-4.31, 9.33, 11.05], [-4.31, 11.22, 11.0], [-4.31, 7.44, 11.0], [-5.75, 9.33, 12.21], [-5.75, 6.22, 12.9], [-5.75, 9.33, 14.11], [-4.31, 6.22, 14.11], [-4.31, 8.12, 14.11], [-4.31, 10.54, 14.11], [-5.75, 6.22, 15.32], [-5.75, 9.33, 16.01], [-5.75, 6.22, 17.22], [-4.31, 9.33, 17.22], [-4.31, 11.23, 17.22], [-4.31, 7.43, 17.22], [-5.75, 9.33, 18.43], [-5.75, 6.22, 19.12], [-5.75, 9.33, 20.37], [-4.28, 6.21, 20.35], [-4.32, 8.11, 20.33], [-4.31, 10.55, 20.34], [-5.77, 6.24, 21.51], [-5.74, 9.31, 22.26], [-5.76, 6.21, 23.3], [-4.32, 9.31, 23.6], [-4.32, 11.28, 23.58], [-4.37, 7.37, 23.65], [-5.77, 9.39, 24.7], [-2.88, 6.22, 6.63], [-2.88, 9.33, 8.02], [-1.44, 6.22, 7.71], [-1.44, 8.18, 7.73], [-4.31, 4.26, 7.72], [-2.87, 6.22, 9.07], [-2.88, 9.33, 9.81], [-2.88, 6.22, 10.94], [-1.44, 9.33, 11.05], [-4.31, 5.0, 11.0], [-1.44, 7.44, 11.0], [-2.88, 9.33, 12.21], [-2.88, 6.22, 12.9], [-2.88, 9.33, 14.11], [-1.44, 6.22, 14.11], [-1.44, 8.12, 14.11], [-4.31, 4.32, 14.11], [-2.88, 6.22, 15.32], [-2.88, 9.33, 16.01], [-2.88, 6.22, 17.22], [-1.44, 9.33, 17.22], [-4.31, 5.01, 17.22], [-1.44, 7.43, 17.22], [-2.88, 9.33, 18.43], [-2.88, 6.22, 19.12], [-2.88, 9.32, 20.37], [-1.47, 6.23, 20.35], [-1.44, 8.12, 20.32], [-4.32, 4.32, 20.35], [-2.88, 6.2, 21.59], [-2.9, 9.32, 22.26], [-2.87, 6.17, 23.76], [-1.46, 9.32, 23.54], [-4.37, 5.03, 23.5], [-1.39, 7.39, 23.57], [-2.86, 9.27, 24.7], [-0.0, 0.0, 6.63], [-0.0, 3.11, 8.02], [-7.19, 6.22, 7.71], [-7.19, 8.18, 7.73], [1.44, 4.26, 7.72], [-5.75, 12.44, 9.07], [-0.0, 3.11, 9.81], [-5.75, 12.44, 10.94], [-7.19, 9.33, 11.05], [1.44, 5.0, 11.0], [-7.19, 7.44, 11.0], [0.0, 3.11, 12.21], [0.0, 0.0, 12.9], [0.0, 3.11, 14.11], [-7.19, 6.22, 14.11], [-7.19, 8.12, 14.11], [1.44, 4.32, 14.11], [0.0, 0.0, 15.32], [0.0, 3.11, 16.01], [0.0, 0.0, 17.22], [1.44, 3.11, 17.22], [1.44, 5.01, 17.22], [-7.19, 7.43, 17.22], [0.0, 3.11, 18.43], [0.0, 0.0, 19.12], [0.01, 3.11, 20.36], [-7.18, 6.22, 20.27], [-7.19, 8.12, 20.32], [1.44, 4.33, 20.34], [-8.61, 6.22, 21.51], [0.03, 3.09, 22.26], [-8.62, 6.23, 23.31], [-7.18, 9.35, 23.57], [1.44, 5.07, 23.51], [-7.2, 7.39, 23.64], [-0.04, 3.19, 24.7], [-0.0, 6.22, 6.63], [-2.88, 3.11, 8.02], [1.44, 6.22, 7.71], [-1.44, 1.96, 7.73], [-1.44, 4.26, 7.72], [0.0, 6.22, 9.07], [-2.88, 3.11, 9.81], [-0.0, 6.22, 10.94], [-1.44, 3.11, 11.05], [-1.44, 5.0, 11.0], [-1.44, 1.22, 11.0], [-2.88, 3.11, 12.21], [0.0, 6.22, 12.9], [-2.88, 3.11, 14.11], [1.44, 6.22, 14.11], [-1.44, 1.9, 14.11], [-1.44, 4.32, 14.11], [0.0, 6.22, 15.32], [-2.88, 3.11, 16.01], [0.0, 6.22, 17.22], [-1.44, 3.11, 17.22], [-1.44, 5.01, 17.22], [-1.44, 1.21, 17.22], [-2.88, 3.11, 18.43], [0.0, 6.22, 19.12], [-2.87, 3.11, 20.35], [1.43, 6.23, 20.27], [-1.42, 1.89, 20.32], [-1.43, 4.32, 20.34], [0.02, 6.23, 21.5], [-2.89, 3.1, 22.22], [0.01, 6.26, 23.29], [-1.45, 3.11, 23.49], [-1.37, 5.03, 23.47], [-1.41, 1.2, 23.46], [-2.87, 3.12, 24.63], [-4.11, 8.01, 47.06], [0.39, 4.32, 46.25], [-1.28, 2.45, 46.85], [-5.25, 4.38, 46.45], [-5.81, 10.6, 46.62], [-1.28, 6.27, 45.8], [-7.18, 6.82, 45.72], [-2.81, 4.16, 45.64], [1.45, 7.12, 44.02], [-2.84, 9.89, 43.97], [-4.3, 7.73, 43.74], [0.43, 3.53, 43.3], [-3.28, 3.46, 43.13], [-7.2, 5.4, 42.68], [-1.48, 6.34, 42.43], [-5.78, 9.46, 42.42], [-4.4, 5.84, 40.85], [-0.11, 2.73, 40.87], [1.32, 6.79, 40.6], [-2.57, 8.71, 40.13], [-6.3, 8.72, 39.96], [-1.56, 4.42, 39.49], [-7.34, 5.37, 39.25], [-3.01, 2.26, 39.23], [1.25, 4.86, 37.66], [-3.09, 7.98, 37.68], [-4.54, 5.81, 37.42], [0.2, 1.52, 36.95], [-0.65, 7.74, 36.78], [-4.54, 9.67, 36.31], [-1.69, 4.39, 36.06], [-5.99, 7.51, 36.05], [-4.61, 3.89, 34.48], [-0.32, 0.78, 34.5], [1.1, 4.84, 34.24], [-2.78, 6.76, 33.76], [-6.51, 6.77, 33.6], [-1.77, 2.47, 33.12], [-4.67, 9.64, 32.88], [-0.35, 6.53, 32.86], [0.95, 2.97, 31.33], [-3.31, 6.07, 31.31], [-4.74, 3.89, 31.03], [-5.84, 12.09, 30.6], [-0.88, 5.77, 30.42], [-4.8, 7.76, 30.0], [-2.21, 2.24, 29.76], [-6.26, 5.59, 29.75], [-1.54, 8.88, 27.01], [-6.32, 11.3, 28.16], [0.68, 2.99, 28.05], [-2.78, 5.91, 26.2], [-6.75, 4.86, 27.3], [1.08, 6.63, 26.48], [-5.34, 7.88, 26.86], [-0.51, 4.57, 26.38]], "largest_force_eV_per_A": 0.247}, "notes_on_the_results": {"warnings": ["The joined cell has rearranged, moving an atom of Se in TlInSe₂ by 1.6 Å, and another search could end elsewhere.", "The comparison with measurements had no search of the whole zone, and took every spin–orbit shift from r²SCAN, so it doesn't test how the edges of TlInSe₂ are found here."]}, "run_times": ["structure search with the learned potential PET-MAD and D3 (200 atoms): 889 s on 16 vCPUs (AMD EPYC).", "r²SCAN+rVV10 potentials and edges of a bulk crystal in our DFT code, 2 runs (6 to 8 atoms): 4 to 6 s each on 16 vCPUs (AMD EPYC).", "HSE06 band edges of a bulk crystal in our DFT code, 2 runs (6 to 8 atoms): 5 to 34 s each on 16 vCPUs (AMD EPYC, Intel Xeon).", "r²SCAN+rVV10 relaxation of a slab in our DFT code, 3 runs (56 to 200 atoms): 116 to 2,929 s each on 16 vCPUs (AMD EPYC, Intel Xeon).", "r²SCAN+rVV10 single point of a slab in our DFT code, 3 runs (56 to 200 atoms): 58 to 223 s each on 16 vCPUs (AMD EPYC, Intel Xeon).", "HSE06 band edges of GeO₂, at listed points and over the zone, in our DFT code (6 atoms): 7 s on 16 vCPUs (AMD EPYC).", "HSE06 band edges of TlInSe₂, at listed points and over the zone, in our DFT code (8 atoms): 14 s on 16 vCPUs (AMD EPYC).", "HSE06 band edges of TlInSe₂ over the zone, without and with spin–orbit coupling, each started from r²SCAN, in our DFT code (8 atoms): 82 s on 16 vCPUs (Intel Xeon)."]}